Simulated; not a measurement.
{"property": "migration barrier, by several methods", "host": "C", "host_structure": "diamond-cubic", "defect": "interstitial Cr", "charge": 0, "unpaired_electrons": 0, "definition": "The highest point of the lowest path that was found on which the guest can travel without end in at least one direction, counted from the defect's lowest form (a form is a relaxed local minimum), at a fixed charge and spin. As for diffusion in equilibrium, the path needn't pass through that form, though a guest that starts there has to get out of it first. The guest may take a host atom's site while that atom stays beside it (within 3.3 Å for the lowest form, unless the path has a lower one, and about 4.7 Å on the way, or 0.3 Å more in the larger cell). It leaves out the energy to form the defect, and any trapping at others. That path is r²SCAN's, for travel in all three dimensions. A rough first look in r²SCAN tried the charges +3, +2, +1 and 0, and set aside +3, for which it had no lowest form that held its carriers. This one was taken as the lowest of the rest over part of the gap. It needn't be the stable one at a given Fermi level.", "in_every_method": "The structures are r²SCAN's, in fixed supercells on the host's r²SCAN lattice, and the other methods' values are at those. A method shares the doubts of those that it builds on. There is no zero-point, thermal or spin–orbit term, and the two functionals have no added dispersion term. The values are for supercells with no spin polarisation, and a state with opposite moments on two parts of the defect can be lower.", "check_against_measurements": "The measured barriers were of guests and vacancies, mostly in silicon, all under 2.1 eV, and none of a halogen. RPA+ and CCSD(T) came no nearer than r²SCAN. The search can miss a lower form or path, which no later method would mend, and a measured barrier can include trapping or be along a harder direction.", "methods": [{"method": "r²SCAN", "program": "dft", "how": "Plane-wave PAW DFT, on the host's r²SCAN lattice, with the supercell fixed and all atoms free. Forms were relaxed from many starts and joined by climbing-image elastic bands, in r²SCAN at 420 eV, in 128 sites with one mean-value k-point. The search then went on from its low forms and hops in 432 sites with the Γ point. In all it took 120 relaxations and 129 bands in r²SCAN. r²SCAN's barrier is from single points on the deciding structures, at 520 eV with one mean-value k-point. Those runs were made earlier, and aren't among the times below.", "known_error": "It missed 20 measured barriers in covalent semiconductors by 0.11 eV on average (at worst 0.75 too low).", "doubts": ["Some of these results are doubtful; see the notes after them."], "barrier_eV": 3.28, "notes_on_the_results": {"doubts": ["At the highest saddle the closed shell isn't the lowest electronic state. With opposite spins free to part, and no net moment, a single point is lower in HSE06, at its own highest saddle in the smaller cell, by 0.65 eV. The barrier as calculated is the closed shell's, and so may be too high, though another hop, which wasn't tested, could limit its fall. That was in the earlier runs, in which HSE06 also relaxed the structures."]}}, {"method": "HSE06", "program": "dft", "how": "r²SCAN's value, plus the change from r²SCAN to HSE06 in self-consistent single points, in 128 sites at 520 eV with one mean-value k-point.", "known_error": "It missed 20 measured barriers in covalent semiconductors by 0.14 eV on average (at worst 0.76 too low).", "doubts": ["Some of these results are doubtful; see the notes after them."], "barrier_eV": 3.15, "notes_on_the_results": {"doubts": ["In earlier runs, with structures that HSE06 relaxed itself, its barrier was 2.75 eV, so r²SCAN's may not suit this or the later methods."]}}, {"method": "RPA+ on r²SCAN's orbitals", "program": "dft", "how": "r²SCAN's value, plus the change from r²SCAN to exact exchange with random-phase correlation and a local short-range correction, evaluated once on r²SCAN's orbitals. That is for the whole cell of 128 sites at 500 eV, without the cores' correlation, at the one k-point (½, ½, 0).", "known_error": "It missed 19 measured barriers in covalent semiconductors by 0.11 eV on average (at worst 0.78 too low). Another k-point moved its change by up to 0.24 eV in a test with a small gap, and by 0.03 or less in four others.", "barrier_eV": 3.0, "each_run_with_its_scf": ["20.2 minutes on 32 vCPUs, with 24 GiB", "18.7 minutes on 32 vCPUs, with 24 GiB"]}, {"method": "RPA+ on HSE06's orbitals", "program": "dft", "how": "HSE06's value, plus the change from HSE06 to exact exchange with random-phase correlation and a local short-range correction, evaluated once on HSE06's orbitals. That is for the whole cell of 128 sites at 500 eV, without the cores' correlation, at the one k-point (½, ½, 0).", "known_error": "It missed 20 measured barriers in covalent semiconductors by 0.11 eV on average (at worst 0.77 too low). Other k-points moved its change by up to 0.05 eV in five hops in Si and Ge.", "barrier_eV": 3.09, "each_run_with_its_scf": ["21.2 minutes on 32 vCPUs, with 30 GiB", "23.2 minutes on 32 vCPUs, with 30 GiB"]}, {"method": "CCSD(T) embedded in RPA+", "program": "dft", "how": "The value in RPA+ on HSE06's orbitals, plus the change when coupled cluster with singles, doubles and perturbative triples replaces it for 64 electrons on and around 1 Cr and 8 C, in the same cell and at the same k-point. It keeps about 8 to 11 virtual natural orbitals for each occupied one, with an MP2 correction for more. The rest of the crystal stays in RPA+.", "known_error": "It missed 20 measured barriers in covalent semiconductors by 0.11 eV on average (at worst 0.73 too low). A larger region or more virtual orbitals moved it by up to 0.03 eV in five simple closed-shell hops.", "doubts": ["Some of these results are doubtful; see the notes after them."], "barrier_eV": 3.33, "each_run_with_its_scf_and_rpa": ["57.6 minutes on 32 vCPUs, with 41 GiB", "49.4 minutes on 32 vCPUs, with 42 GiB"], "notes_on_the_results": {"doubts": ["The program warned of embedding_orbital_count_uncertain, as given below."]}}], "warnings_in_those_runs": {"correlation_precision": "With these settings, the correlated method runs partly below double precision.", "embedding_orbital_count_uncertain": "The ccsd_t region doesn't have a well-defined number of occupied orbitals, so its energy can jump between runs."}, "structures": {"about": "r²SCAN's places in the smaller cell, in Å, of the atoms near the change, at the minimum and then at the saddle, where like atoms are paired by nearness. The saddle needn't lie beside the minimum, so the arrows needn't show a single hop, and an atom's periodic image may be nearer to the guest than the place that is shown. A star marks CCSD(T)'s region.", "unit_cell_ang": [[3.56, 0.0, 0.0], [0.0, 3.56, 0.0], [0.0, 0.0, 3.56]], "supercell_ang": [[0.0, 7.12, 7.12], [7.12, 0.0, 7.12], [7.12, 7.12, 0.0]], "atoms": ["Cr* 0.00 0.00 0.00 → 0.41 0.54 0.03", "C* 0.78 1.12 1.17 → 0.88 0.88 1.50", "C* 1.82 1.79 1.85 → 1.79 1.79 1.96", "C* 0.03 0.14 1.95 → -0.05 -0.03 1.99", "C* 0.04 1.90 0.21 → -0.15 2.09 -0.07", "C* -1.06 -1.10 0.80 → -0.95 -0.94 0.83", "C* 1.89 -0.22 -0.10 → 1.95 -0.25 -0.17", "C* 1.05 -1.12 -0.86 → 0.90 -1.07 -0.97", "C* -1.15 0.76 -1.13 → -1.13 0.75 -1.01", "C -0.22 0.03 -1.95 → -0.11 -0.09 -1.87", "C -1.98 -0.09 -0.09 → -1.91 -0.09 -0.04", "C -0.05 -1.99 0.00 → -0.05 -1.87 -0.02", "C 2.64 0.84 2.69 → 2.66 0.84 2.74", "C 0.84 2.66 2.71 → 0.84 2.66 2.74", "C 0.85 -0.90 2.69 → 0.83 -0.98 2.73", "C -0.98 0.87 2.72 → -0.99 0.84 2.74", "C -0.98 2.66 0.92 → -0.99 2.71 0.90", "C 0.84 2.63 -0.84 → 0.82 2.70 -0.93", "C 2.64 2.63 0.90 → 2.60 2.60 0.91", "C 1.74 -0.05 3.58 → 1.73 -0.07 3.60", "C 2.63 0.80 -0.90 → 2.66 0.80 -0.93", "C -0.07 1.75 3.59 → -0.07 1.74 3.60", "C 1.70 1.70 -1.76 → 1.70 1.71 -1.78", "C -0.07 3.54 1.81 → -0.06 3.53 1.80", "C 2.65 -0.97 0.91 → 2.65 -0.98 0.88", "C -1.86 1.73 1.79 → -1.84 1.72 1.77", "C 0.79 0.85 -2.69 → 0.81 0.83 -2.70", "C 3.51 -0.06 1.79 → 3.50 -0.06 1.79", "C 1.74 3.52 0.01 → 1.72 3.52 0.01", "C 1.72 -1.83 1.79 → 1.71 -1.84 1.78", "C 0.83 0.84 4.46 → 0.83 0.83 4.47", "C -2.75 0.83 0.87 → -2.74 0.83 0.88", "C 3.50 1.71 0.00 → 3.49 1.71 0.01", "C 0.84 -2.77 0.91 → 0.83 -2.73 0.89", "C -0.97 -0.98 -2.72 → -0.97 -0.98 -2.70", "C -0.95 -2.77 -0.92 → -0.96 -2.74 -0.90", "C -2.79 -0.99 -0.93 → -2.78 -0.98 -0.90", "C -1.89 1.78 -1.81 → -1.88 1.73 -1.81", "C 1.75 -1.89 -1.84 → 1.74 -1.89 -1.83", "C -1.86 -1.85 1.78 → -1.82 -1.82 1.78", "C -1.85 -1.86 -1.80 → -1.86 -1.86 -1.79", "C 0.83 4.40 0.90 → 0.83 4.41 0.90"]}, "run_times": ["r²SCAN single point, in the DFT code, 2 runs (129 atoms): 10 to 12 s each on 16 vCPUs (AMD EPYC).", "HSE06 single point, in the DFT code, 2 runs (129 atoms): 37 to 40 s each on 16 vCPUs (AMD EPYC).", "RPA+ single point on r²SCAN's orbitals, in the DFT code, 2 runs (129 atoms): 1,122 to 1,215 s each on 32 vCPUs (AMD EPYC).", "RPA+ single point on HSE06's orbitals, in the DFT code, 2 runs (129 atoms): 1,275 to 1,398 s each on 32 vCPUs (AMD EPYC).", "CCSD(T) within RPA+ single point on HSE06's orbitals, in the DFT code, 2 runs (129 atoms): 2,962 to 3,461 s each on 32 vCPUs (AMD EPYC)."]}